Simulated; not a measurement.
{"formula": "LaGd3S6", "space_group": "P2_1/m", "property": "Bader charges", "method": {"name": "r²SCAN, with Bader's analysis of the density", "program": "our DFT code", "known_error": "In our tests on over 100 crystals, our DFT code's and VASP's mean charges of an element differed by 0.01 e in the median, and by about 0.3 e at most, in perchlorates, where our DFT code's match a calculation with all the electrons."}, "notes": ["A Bader charge is not an oxidation state: in a salt it's usually smaller, and in an alloy it also counts how the atoms share the space.", "Our own script averages the atoms' charges, and gives any maximum of the density on a bond between two like atoms of a non-metal or metalloid to those atoms.", "The remaining notes are on the crystal's structure and ground state.", "The gap in r²SCAN is typically 20 to 30% too narrow, by our tests.", "r²SCAN can choose the wrong magnetic order, or give one to a crystal that really has none."], "caution": "The crystal's structure or ground state is in some doubt; see the notes after the results.", "values": {"mean_charges_e": {"La": 1.94, "Gd": 1.95, "S": -1.3}, "mean_basin_volumes_Å3": {"La": 20.9, "Gd": 16.8, "S": 29.3}}, "structure": {"cell": {"a": 11.19, "b": 4.057, "c": 11.482, "beta": 108.53}, "sites": [["La", "2e", 0.0499, 0.25, 0.1936], ["Gd", "2e", 0.1614, 0.25, 0.5868], ["Gd", "2e", 0.4423, 0.25, 0.3323], ["Gd", "2e", 0.68, 0.25, 0.0026], ["S", "2e", 0.1181, 0.25, 0.9623], ["S", "2e", 0.3953, 0.25, 0.5582], ["S", "2e", 0.4775, 0.25, 0.1105], ["S", "2e", 0.7337, 0.25, 0.7721], ["S", "2e", 0.805, 0.25, 0.2519], ["S", "2e", 0.9178, 0.25, 0.5941]], "relaxed_in": "r²SCAN", "starting_structure": "a guess, made by putting other elements into another crystal's structure, and relaxing or resizing it with learned potentials"}, "ground_state": {"method": "r²SCAN", "program": "our DFT code", "energy_above_hull_meV_per_atom": 0, "magnetic_order": "antiferromagnetic", "kind_of_order_is_decided_in_this_method": false}, "notes_on_the_results": {"notes": ["The remaining notes are on the crystal's structure and ground state.", "The magnetic order is undecided, since the lowest states are too close to rank with confidence."]}, "run_times": {"this_property": ["Our DFT code, r²SCAN single point with Bader charges (20 atoms, 84 k-points, spin-polarised): 1.7 min on 16 vCPUs (Intel Xeon)."]}}